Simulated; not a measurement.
{"property": "local vibrational modes of a defect", "host": "bixbyite In₂O₃", "formula": "In2O3", "defect": "Al on a site of In", "symbol": "Al_In", "charge": "+1", "space_group_of_the_host": "Ia-3", "series": ["Local modes of an atom on a site of In in bixbyite In₂O₃", "Local modes of Al_In in bixbyite In₂O₃, by charge", "Local modes of Al_In(+1) across hosts"], "method": "Every value is calculated by DFT, and not measured, in the plane-wave PAW program VASP 6.6.1, and is in the meta-GGA r²SCAN unless it's under another method's name. The cell has 80 sites, on the lattice of r²SCAN in our DFT code, with one mean-value k-point, a cutoff of 500 eV and the PAW files Al, In_d and O_GW_new. Its charge has a uniform background, and its forces no correction for that. Each run began with a rough one in PBEsol, from neutral atoms, whose mismatch in charge can set off a BRMIX warning there. The form and spin that it starts from were the lowest at this charge in HSE06, in a search of many sites, shapes and spins in our DFT code, on an earlier build, in which this charge is stable for some Fermi levels. That leaves out states whose carrier spreads into the host's bands. Such a search misses a lower form in about 4% of cases. r²SCAN relaxed that start, and moved the light atom (Al#1) by ±0.02 Å along three axes. The other force constants began as the perfect supercell's in r²SCAN, with guessed springs for new bonds. Those that a local mode needs were then calculated, by further moves along it, until at least 95% of it lay along calculated moves. That analysis is by our own code. To compare methods, the screened hybrid HSE06 and the GGAs PBEsol and RPBE were each set to relax the defect in that cell, and to move it there along the highest of those modes, up to three (only the highest of a degenerate set), allowing for a small change in their shape. All keep that one lattice. Each method's own would change its values. There is no dispersion term, spin–orbit coupling, temperature or zero-point expansion of the lattice.", "lab_check": "For modes of heavier atoms, r²SCAN passed a check against 45 measured lines in semiconductors, with none in an oxide. It found no mode for one. Its harmonic values of the rest were 2.0% off on average and 9% at worst, and its changes between defects in one host were 8% off, with the right sign in 269 of the 270 that were over 3%. HSE06 was about 2% off, and PBEsol and RPBE 3 to 4% too low. Over both H and heavier atoms, 45 isotope shifts were 4.6% off. Most of the measured lines were read in abstracts, reviews and tables, and no mode in a gap of the host's bands was among them.", "known_error": "In 95 defects in oxides, nitrides and other crystals with wide gaps, a cell of about twice this size changed local modes by 0.5% on average and 2.6% at most, but for one that relaxed otherwise. A 2×2×2 k-mesh changed those of about 120 defects by 0.2% on average and 3% at most. Harder PAW files at 950 eV changed 115 defects' modes by 0.5% on average and 7% at most. Moving every atom changed three defects' by at most 0.2%. A mode near a band's edge can count as local in one cell and not in another, and one can be missed if it's weakly localised, above all in a gap, or if it lies mostly on a displaced neighbour. Under 1,000 cm⁻¹ HSE06's values, which come from its forces, are now and then rough. ", "definitions": "A local mode here lies outside the perfect crystal's phonon bands (over 1% above their top, or in a gap and 2.5% clear of them), and has at least 30% of its kinetic energy on the light atoms and their neighbours. The defect's other atoms may have modes of their own, which are given apart, and only where they were calculated and lie over 2% above the bands. The point group is that of the atoms within about 3 Å of the defect, to 0.05 Å. Modes that it makes degenerate are given as one, at their mean, since the cell's shape and its k-points can split them, and can lower the point group too. Wavenumbers are harmonic unless they're called anharmonic, and are for each element's commonest isotope. Whether a mode shows in infrared absorption or Raman scattering isn't calculated. A light atom's force constants and own wavenumbers are with every other atom held, along its three principal axes, and aren't lines of a spectrum. Its quartiles are those of the wavenumbers among which its kinetic energy along that axis is shared once all atoms move. Inside the host's bands these are rough, since they rest mostly on the perfect crystal's force constants, and are no sharp lines. A small v is a vacancy.", "notes": ["The perfect host's force constants were calculated with the PAW file In_d_GW in place of In_d.", "In the search this charge was not stable in r²SCAN, so it may not occur in equilibrium.", "PBEsol has no values, as by our test it relaxed to another structure, or put the unpaired electrons elsewhere.", "RPBE has no value for a mode that may mix strongly with others in that method, or that it found unstable."], "structure_in_r²SCAN": {"shape": "One Al lies on a 6-fold site of In, with 6 O at 1.93 to 2.00 Å.", "point_group": "C2", "atoms_Å": {"Al#1": "0.000 0.000 0.000", "O#2": "0.784 -0.871 1.533", "O#3": "-0.784 0.870 1.535", "O#4": "1.253 1.442 -0.562", "O#5": "-1.253 -1.443 -0.563", "O#6": "-1.295 1.109 -1.039", "O#7": "1.296 -1.110 -1.037"}, "largest_force_left_eV/Å": 0.006}, "electrons_in_r²SCAN": {"net_spin_μB": 1, "moments_in_the_atoms'_spheres_μB": {"O#2": 0.39, "O#3": 0.39}, "least_gap_within_one_spin_at_the_k_point_eV": 0.68, "energies_of_other_net_spins_above_it_unrelaxed_eV": {"3 μB": 2.54}}, "top_of_the_host's_phonon_bands_in_r²SCAN": "628 cm⁻¹, from the force constants of a perfect cell of 160 sites. Those lack the long-range field of the longest longitudinal optical waves, which may lie higher, or in a gap. Without that field a gap among the optical bands can also close, and a mode in it then isn't listed.", "local_modes": [{"r²SCAN_wavenumber_cm⁻¹": 273, "degeneracy": 1, "lies": "in the gap between the host's phonon bands, from 259 to 290 cm⁻¹, but so near them that the longest longitudinal optical waves, which the cell lacks, may reach it", "motion": "It's mostly a motion of other atoms, with under a tenth of its kinetic energy on Al#1.", "shares_of_its_kinetic_energy": {"O#3": 0.18, "O#2": 0.18, "O#6": 0.04, "O#7": 0.04, "O#4": 0.03, "O#5": 0.03}, "moves_for_a_longest_of_1": {"Al#1": "0.01 0.00 -0.11", "O#2": "-0.16 -0.80 -0.56", "O#3": "0.21 0.81 -0.55", "O#4": "0.09 -0.37 -0.07", "O#5": "-0.08 0.36 -0.05", "O#6": "-0.08 0.23 -0.39", "O#7": "0.08 -0.23 -0.37"}, "changes_of_bonds_with_those_moves": {"Al#1–O#4": -0.23, "Al#1–O#5": -0.22, "Al#1–O#6": 0.33, "Al#1–O#7": 0.31}, "by_method_cm⁻¹": {"r²SCAN": 273, "HSE06": 267}, "methods'_range_as_%_of_their_mean": 2.3}, {"r²SCAN_wavenumber_cm⁻¹": 268, "degeneracy": 1, "lies": "in the gap between the host's phonon bands, from 259 to 290 cm⁻¹, but so near them that the longest longitudinal optical waves, which the cell lacks, may reach it", "motion": "It's mostly a motion of other atoms, with under a tenth of its kinetic energy on Al#1.", "shares_of_its_kinetic_energy": {"O#3": 0.3, "O#2": 0.28, "O#6": 0.04, "O#4": 0.04, "O#5": 0.04, "O#7": 0.04}, "moves_for_a_longest_of_1": {"O#2": "0.82 0.52 -0.12", "O#3": "-0.83 -0.55 -0.11", "O#4": "-0.26 -0.11 0.21", "O#5": "0.24 0.13 0.23", "O#6": "-0.22 0.19 -0.23", "O#7": "0.19 -0.17 -0.23"}, "changes_of_bonds_with_those_moves": {"Al#1–O#4": -0.28, "Al#1–O#5": -0.31, "Al#1–O#6": 0.38, "Al#1–O#7": 0.37}, "by_method_cm⁻¹": {"r²SCAN": 268, "HSE06": 269}, "methods'_range_as_%_of_their_mean": 0.3}], "light_atoms_in_r²SCAN": [{"atom": "Al#1", "neighbours_Å": {"O#2": 1.93, "O#3": 1.931, "O#4": 1.991, "O#5": 1.992, "O#6": 1.997, "O#7": 1.997}, "principal_axes": [{"axis": "0.01 -0.02 1.00", "force_constant_eV/Å²": 14.3, "own_wavenumber_cm⁻¹": 380, "quartiles_cm⁻¹": [300, 350, 450]}, {"axis": "-0.58 0.81 0.02", "force_constant_eV/Å²": 11.4, "own_wavenumber_cm⁻¹": 339, "quartiles_cm⁻¹": [280, 330, 390]}, {"axis": "0.81 0.58 0.01", "force_constant_eV/Å²": 10.6, "own_wavenumber_cm⁻¹": 328, "quartiles_cm⁻¹": [240, 300, 350]}]}], "bonds_by_method_Å": {"mean from Al#1 to O#2, O#3, O#4, O#5, O#6 and O#7": {"r²SCAN": 1.973, "HSE06": 1.976, "RPBE": 1.986}}, "host_crystal": {"primitive_cell_Å": ["5.0785 5.0785 5.0785", "5.0785 -5.0785 -5.0785", "-5.0785 5.0785 -5.0785"], "supercell_matrices": {"80 sites": [[1, 0, 1], [0, 1, 1], [-1, -1, 0]]}}, "run_times": ["r²SCAN relaxation, force constants and local modes, in VASP, in the small cell (80 atoms): 18,264 s on 16 vCPUs (AMD EPYC).", "HSE06 relaxation and displacements, in VASP, in the small cell (80 atoms): 5,245 s on 32 vCPUs (AMD EPYC).", "PBEsol relaxation and displacements, in VASP, in the small cell (80 atoms): 1,698 s on 16 vCPUs (Intel Xeon).", "RPBE relaxation and displacements, in VASP, in the small cell (80 atoms): 1,539 s on 16 vCPUs (AMD EPYC).", "r²SCAN single point at another spin, in VASP, in the small cell (80 atoms): 297 s on 16 vCPUs (Intel Xeon)."]}